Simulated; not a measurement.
{"formula": "AcAg2O4", "space_group": "C2/c", "property": "Bader charges", "method": {"name": "r²SCAN, with Bader's analysis of the density", "program": "our DFT code", "known_error": "In our tests on over 100 crystals, our DFT code's and VASP's mean charges of an element differed by 0.01 e in the median, and by about 0.3 e at most, in perchlorates, where our DFT code's match a calculation with all the electrons."}, "notes": ["Sites are numbered by element in the order of the structure's list, and are given only where an element's atoms differ by 0.05 e or more.", "A Bader charge is not an oxidation state: in a salt it's usually smaller, and in an alloy it also counts how the atoms share the space.", "Our own script averages the atoms' charges, and gives any maximum of the density on a bond between two like atoms of a non-metal or metalloid to those atoms.", "The values leave out spin–orbit coupling.", "The remaining notes are on the crystal's structure and ground state.", "r²SCAN can choose the wrong magnetic order, or give one to a crystal that really has none."], "caution": "The crystal's structure or ground state is in some doubt; see the notes after the results.", "structure": {"cell": {"a": 8.664, "b": 10.515, "c": 6.174, "beta": 133.64}, "sites": [["Ag", "4a", 0, 0, 0], ["Ag", "4c", 0.25, 0.25, 0], ["Ac", "4e", 0, 0.3756, 0.25], ["O", "8f", 0.1563, 0.1795, 0.1974], ["O", "8f", 0.2081, 0.4239, 0.093]], "relaxed_in": "r²SCAN", "starting_structure": "a guess, made by putting other elements into another crystal's structure, and relaxing or resizing it with learned potentials"}, "values": {"mean_charges_e": {"Ag": 1.02, "Ac": 2.33, "O": -1.09}, "charges_of_unlike_sites_e": {"Ag1": 0.94, "Ag2": 1.1}, "mean_basin_volumes_Å3": {"Ag": 15.1, "Ac": 20.6, "O": 12.7}}, "ground_state": {"method": "r²SCAN", "program": "our DFT code", "energy_above_hull_meV_per_atom": 0, "magnetic_order": "antiferromagnetic"}, "notes_on_the_results": {"notes": ["The remaining notes are on the crystal's structure and ground state.", "Without a U, the gap in r²SCAN of a compound with moments on an open d shell can be several times too narrow."]}, "run_times": {"this_property": ["Our DFT code, r²SCAN single point with Bader charges (14 atoms, 192 k-points, spin-polarised): 37 s on 16 vCPUs (AMD EPYC)."]}}